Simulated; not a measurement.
{"series": "Adsorption of EtOH on bare HfO₂", "what_changes": "its form and face", "about": "These values are gathered from the members' own records, and the series may have further members that aren't given here. A pair of members is compared in the methods that have both. The methods disagree on it if two put it in opposite orders, each by more than any stated margin, and it's otherwise too close to tell if one is within that margin. Signs are counted likewise. A percentage is null where the mean size is within the margin. Agreement between methods doesn't show that they're right.", "quantities": [{"quantity": "adsorption energy, in eV", "methods_and_checks": ["Plane-wave PAW DFT, with one adsorbate in a periodic slab's cell. A learned potential proposed the poses, r²SCAN+rVV10 relaxed the best, and the other functionals took its lowest structure, which they relaxed again on metals and left as it was elsewhere, so another form may be lower in them. Each value is for the lowest structure found in which the adsorbate stays whole, counted from the clean slab and the free adsorbate, and is negative for binding. A member that reacted in every start, or in effect in its lowest structure, is missing. Reactions weren't searched for and no barrier was calculated, so a member with no remark on a lower product may be only metastable too. Members can also differ in their cell, as each one's coverage shows, and unlike surfaces in their slab's thickness and in how fully they're ended."], "members": [{"member": "bare monoclinic HfO₂(-111)", "note": "0.8 per nm²; O bonded to the surface's Hf at 2.21 Å, hydrogen-bonded", "r²SCAN+rVV10": -1.62, "rev-vdW-DF2": -1.42, "RPBE-D3": -1.26, "HSE06-D3": -1.58, "ωB97M-V": -1.61}, {"member": "bare monoclinic HfO₂(001)", "note": "0.9 per nm²; O bonded to the surface's Hf at 2.32 Å, hydrogen-bonded; counted from a metastable form of the clean slab; the search also met a lower product of a reaction, at -2.78 eV in r²SCAN+rVV10", "r²SCAN+rVV10": -1.87, "rev-vdW-DF2": -1.62, "RPBE-D3": -1.35, "HSE06-D3": -1.77, "ωB97M-V": -1.88}, {"member": "bare amorphous HfO₂", "note": "0.8 per nm²; O bonded to the surface's Hf at 2.14 Å, hydrogen-bonded; the search also met a lower product of a reaction, at -2.11 eV in r²SCAN+rVV10; its class is unchecked against measurements", "r²SCAN+rVV10": -2.0, "rev-vdW-DF2": -1.77, "RPBE-D3": -1.61, "HSE06-D3": -1.97, "ωB97M-V": -1.97}], "agreement": {"margin": 0.05, "all methods": {"on_each_member's_sign": {"agree": 3, "disagree": 0}, "on_each_pair's_order": {"agree": 3, "disagree": 0}}, "rev-vdW-DF2 against r²SCAN+rVV10": {"on_each_member's_sign": {"agree": 3, "disagree": 0}, "on_each_pair's_order": {"agree": 3, "disagree": 0}, "mean_difference": 0.227, "mean_absolute_difference_as_percent_of_the_mean_size": 12.4, "mean_absolute_difference_in_changes_between_members_as_percent_of_their_mean_size": 13.2}, "RPBE-D3 against r²SCAN+rVV10": {"on_each_member's_sign": {"agree": 3, "disagree": 0}, "on_each_pair's_order": {"agree": 3, "disagree": 0}, "mean_difference": 0.423, "mean_absolute_difference_as_percent_of_the_mean_size": 23.1, "mean_absolute_difference_in_changes_between_members_as_percent_of_their_mean_size": 42.1}, "HSE06-D3 against r²SCAN+rVV10": {"on_each_member's_sign": {"agree": 3, "disagree": 0}, "on_each_pair's_order": {"agree": 3, "disagree": 0}, "mean_difference": 0.0567, "mean_absolute_difference_as_percent_of_the_mean_size": 3.1, "mean_absolute_difference_in_changes_between_members_as_percent_of_their_mean_size": 18.4}, "ωB97M-V against r²SCAN+rVV10": {"on_each_member's_sign": {"agree": 3, "disagree": 0}, "on_each_pair's_order": {"agree": 3, "disagree": 0}, "mean_difference": 0.01, "mean_absolute_difference_as_percent_of_the_mean_size": 0.9, "mean_absolute_difference_in_changes_between_members_as_percent_of_their_mean_size": 10.5}}}]}